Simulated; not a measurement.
{"reaction": "SiHCl3 + Si(CH3)3(N(CH3)2) → SiCl3N(CH3)2 + SiH(CH3)3", "what": "Exchange of ligands in the gas: H on Si changes places with N(CH3)2 on the Si of Si(CH3)3(N(CH3)2).", "about": "One reaction of two uncharged molecules in the gas. The first is a precursor for atomic layer or chemical vapour deposition, a fragment of one or the product of its earlier exchanges, and the other a co-reactant, etchant, by-product or radical that it may meet. Such reactions run where doses overlap, and are only analogues of those on a surface. The reaction was listed by rule, so the same pair may react faster in another way, and its molecules may never have been made. Each is taken as a monomer, though some, such as BH3 and many of Al's, dimerise. Formulas show which atoms are joined, and no multiple bonds.", "method": {"program": "PySCF 2.15.1, in Gaussian basis sets with density fitting. Elements beyond Kr have scalar-relativistic core potentials, and lighter ones no relativity.", "search": "The learned potential OrbMol-v2 searched each molecule's shapes, conformers and spins. It sought the path from random guesses with the bonds half made, and by drawing the free molecules together, and followed each saddle down on both sides. Isomers of one complex are taken to interconvert freely.", "structures": "The lowest few forms of each molecule and the lowest path's saddles were relaxed in ωB97X-D3(BJ), in def2-TZVP with def2-SVP on C and H. So were that path's intermediates, and the reactants' complex and the deepest one where the potential binds them by over 34 kJ/mol, in one whole spin. That functional also gave the harmonic vibrations (by finite differences), the dipoles, the Mayer bond orders and the Hirshfeld charges, whose free atoms are spherical, spin-restricted Hartree–Fock ones.", "energies": "Single points on those structures in def2-TZVPD, with no counterpoise correction. ωB97M-V is the main method, and each molecule has the spin that is lowest in it. Open shells are unrestricted, and so is a singlet saddle, pair's complex or molecule with a partly filled d shell, where ωB97X-D3(BJ) finds that lower. Those states were tested for stability only in that functional, from which the others start. The d⁰ molecules of Cr, Ru and Os were tested too, unless a doubt says otherwise, but are taken as open shells only where all four functionals prefer that by 8 kJ/mol or more, since exact exchange favours it. Other singlet molecules are restricted and untested. r²SCAN has no exact exchange, and usually puts barriers too low. Spin–orbit coupling is left out, but for the levels of free O, OH and halogen atoms, which are from separate first-order PBE0 runs in our DFT code.", "CCSD(T)": "On restricted Hartree–Fock orbitals with a frozen core, in def2-TZVPP, plus MP2's change on going to def2-QZVPP. It isn't extrapolated to a complete basis. Transition metals' outer s and p shells, and the d shells of Ga to Br and In to I, are correlated in these valence bases with no counterpoise correction, which overbinds their saddles and complexes (by up to 26 kJ/mol, or 39%, in a few tests in MP2).", "thermal_terms": "Ideal gases at 1 bar, of rigid rotors with unscaled harmonic vibrations, each in one conformer. The entropy of modes under about 100 cm⁻¹ is damped by Grimme's formula. All the methods share these terms.", "rates": "Transition-state theory from the free reactants over each saddle, with Eckart's tunnelling. That is in series with their meeting, as hard spheres 5 Å across, and with the products' parting, by detailed balance with such a meeting (or for a single product, with its falling apart at kT/h). They're forward rates, in the limit of high pressure, with any complex in a steady state. An error of 10 kJ/mol changes one eightfold at 300 °C. The shared entropies' error can be tenfold too, and isn't in the spread."}, "known_errors": ["Against measurements on small molecules, ωB97M-V missed three of our five marks. Its reaction enthalpies are off by 7 kJ/mol on average (8%) in 27 cases with no transition metal, which passed, and by 20 (24%) in 14 with one, which missed. Its 16 rates of abstraction are off threefold on average, which passed. Its 12 other rates are off twentyfold, and their changes between like cases by 106%, which missed. The worst are its only two of transition metals: Ti(NMe2)4 with NH3 is ten million times too slow, for no known reason, and Fe(CO)4 with H2, which changes spin, 20,000 times too fast. Its 20 activation energies are off by 7 kJ/mol (42%), which missed. In that order CCSD(T), which lacks that Ti case, is off by 6%, 16%, elevenfold, eightfold and 21%. Four more cases have no calculated rate. Nearly all the rates are of silanes and germanes, and none is of Mo, W, Ru, Rh or Ir, nor of an exchange between centres, a silylation, an addition to an oxo or a transfer of O.", "In 47 random cases with a rate, most of them small, a separate search from other random starts gave one over ten times higher in 1 (2%), by 300,000 times, and over ten times lower in 2.", "DFT refines only the potential's lowest saddle for a stage, unless that fails. "], "molecules": {"SiHCl3": {"spin": "singlet", "reacting_bonds": ["Si–H 1.47 Å, order 0.94"], "charges_e": ["Si +0.35"], "dipole_D": 0.83, "symmetry_number": 3}, "Si(CH3)3(N(CH3)2)": {"spin": "singlet", "reacting_bonds": ["Si–N 1.74 Å, order 1.07"], "charges_e": ["Si +0.41"], "dipole_D": 0.31, "symmetry_number": 1}, "SiCl3N(CH3)2": {"spin": "singlet", "reacting_bonds": ["Si–N 1.68 Å, order 1.27"], "charges_e": ["Si +0.38"], "dipole_D": 2.63, "symmetry_number": 1}, "SiH(CH3)3": {"spin": "singlet", "reacting_bonds": ["Si–H 1.49 Å, order 0.94"], "charges_e": ["Si +0.36"], "dipole_D": 0.64, "symmetry_number": 3}}, "reaction_enthalpy_at_298_K_kJ_mol": {"ωB97M-V": -19.5, "PW6B95-D3(BJ)": -21.0, "PBE0-D3(BJ)": -20.6, "r²SCAN-D4": -19.7, "CCSD(T)": -19.0, "range": "2.0 kJ/mol, 10% of their mean size", "signs": "agree"}, "of_which_zero_point_kJ_mol": 0.4, "reaction_entropy_at_298_K_J_mol_K": 0.2, "ωB97M-V_reaction_free_energy_at_1_bar_kJ_mol": {"100 °C": -19.5, "200 °C": -19.4, "300 °C": -19.3, "400 °C": -19.2}, "paths": [{"whole_spin": "singlet", "tries": 128, "path": "The lowest found. A lower one may exist.", "stages": [{"saddle_between": "the reactants' complex and the products' complex, by descents on the potential, whose saddle is like this one", "imaginary_mode_cm-1": "173i", "enthalpy_over_the_free_reactants_at_298_K_kJ_mol": {"ωB97M-V": 98.4, "PW6B95-D3(BJ)": 90.7, "PBE0-D3(BJ)": 88.2, "r²SCAN-D4": 94.0, "range": "10.2 kJ/mol, 11% of their mean size", "signs": "agree"}, "of_which_zero_point_kJ_mol": 10.4, "entropy_at_298_K_J_mol_K": -209.3, "parting": ["Si–H 1.68 Å, order 0.43", "Si–N 2.19 Å, order 0.41"], "forming": ["Si–N 1.80 Å, order 0.92", "Si–H 1.63 Å, order 0.51"], "other_bonds_between_the_two": ["Si–Si 2.84 Å, order 0.17"], "charge_on_the_first_reactants_atoms_e": -0.15, "structure_Å": "Cl 0.00 0.00 0.00; Si -0.47 -1.97 -0.40; H -2.03 -1.34 -0.50; Cl -1.21 -3.15 1.11; Cl 1.51 -2.71 -0.37; C -0.66 -3.84 -2.44; H -0.98 -4.50 -1.62; H -1.24 -4.09 -3.34; H 0.41 -4.03 -2.63; N -0.89 -2.43 -2.08; C -0.19 -1.56 -3.05; H -0.45 -0.50 -2.86; H 0.91 -1.67 -2.95; H -0.49 -1.82 -4.07; Si -2.96 -1.79 -1.76; C -4.10 -0.41 -1.13; H -5.07 -0.43 -1.65; H -3.65 0.58 -1.31; H -4.27 -0.50 -0.05; C -3.71 -3.41 -1.24; H -4.74 -3.41 -1.64; H -3.77 -3.50 -0.15; H -3.21 -4.30 -1.64; C -3.13 -1.56 -3.62; H -2.69 -2.36 -4.22; H -4.22 -1.54 -3.82; H -2.73 -0.60 -3.98"}]}], "rates": {"°C": [100, 200, 300, 400], "log10_rate_constant_cm3_per_molecule_and_s": {"ωB97M-V": [-31.2, -28.1, -26.1, -24.6], "PW6B95-D3(BJ)": [-30.1, -27.2, -25.4, -24.0], "PBE0-D3(BJ)": [-29.7, -27.0, -25.1, -23.8], "r²SCAN-D4": [-30.5, -27.6, -25.7, -24.3], "range": [1.5, 1.1, 1.0, 0.8]}, "ωB97M-V_log10_chance_per_collision": [-21.6, -18.6, -16.6, -15.2], "ωB97M-V_limited_at_300_°C_by": "a saddle", "ωB97M-V_tunnelling_factor_at_the_highest_saddle": [1.0, 1.0, 1.0, 1.0]}, "run_times": ["search over shapes, conformers and spins, with the learned potential OrbMol-v2, 4 runs (5 to 22 atoms): 15 to 74 s each on 4 vCPUs (AMD EPYC, Intel Xeon).", "ωB97X-D3(BJ) relaxations and vibrations, and single points in four functionals, in PySCF, 3 runs (5 to 22 atoms): 83 to 660 s each on 8 vCPUs (AMD EPYC, Intel Xeon).", "ωB97X-D3(BJ) relaxations and vibrations, and single points in four functionals, in PySCF (14 atoms): 213 s on 4 vCPUs (AMD EPYC).", "search for a reaction's path, with the learned potential OrbMol-v2, 2 runs (27 atoms): 913 to 1,305 s each on 16 vCPUs (AMD EPYC).", "ωB97X-D3(BJ) saddle search and vibrations, and single points in four functionals, in PySCF (27 atoms): 2,879 s on 16 vCPUs (AMD EPYC).", "CCSD(T) in a triple-zeta basis, and MP2 in that and a quadruple-zeta one, in PySCF (5 atoms): 143 s on 4 vCPUs (AMD EPYC).", "CCSD(T) in a triple-zeta basis, and MP2 in that and a quadruple-zeta one, in PySCF (22 atoms): 2,165 s on 32 vCPUs (AMD EPYC).", "CCSD(T) in a triple-zeta basis, and MP2 in that and a quadruple-zeta one, in PySCF (13 atoms): 1,165 s on 16 vCPUs (AMD EPYC).", "CCSD(T) in a triple-zeta basis, and MP2 in that and a quadruple-zeta one, in PySCF (14 atoms): 525 s on 8 vCPUs (Intel Xeon)."]}